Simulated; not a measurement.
{"material": "C2/m Pt₃Si(10-1) on C2/m Gd₃BiO₃(100)", "family": "metals on semiconductors and insulators", "design": {"substrate": "Gd3BiO3", "film": "Pt3Si", "fit": 1}, "method": "One abrupt interface between two stoichiometric slabs in vacuum, at 0 K, with the film strained to the substrate. Indices are on the axes of each space group's standard setting. Each crystal was relaxed beforehand in r²SCAN+rVV10 in VASP. The learned potential PET-MAD ranked its faces and endings, and with D3 chose the arrangement, and but for magnetic metals and some other magnets set the film's thinning and inner displacements and each slab's far face, which DFT holds as they are. r²SCAN+rVV10 in our DFT code (PAW, 480 eV, dipole correction) relaxed up to 6 Å on each side of the interface, and the same atoms of each slab alone, for up to three pairs of endings. The values are those of the pair with the highest work of separation less the cost of its two cuts, which is the potential's less what the bare slabs gain in DFT. Band edges are those of the unstrained bulk crystals in HSE06, plus any spin–orbit shift from r²SCAN in VASP, lined up by the atoms' potentials in each slab's middle, and followed to the interface along any field there.", "check_against_measurements": {"summary": "The barriers were compared with published measurements on 249 pairs, whatever face was measured and with a pair's two barriers related by its measured gap, and were 0.45 eV off for electrons and 0.53 for holes (root mean square), with the largest misses on wide gaps. Their differences between two substrates under one metal beat predicting none, though for electrons only narrowly without the gaps of over 5 eV, but those between two metals on one substrate didn't: they were 0.44 eV off against 0.38, though 70% of those measured at 0.2 eV or more had the right sign. The works were compared with those of 62 pairs, mostly from liquid drops on ceramics or glass and then raised by 28% (the median by which the solid metals' calculated surface energies exceed their liquids' measured surface tensions), and were 0.76 J/m² too high on average, most of all on nitrides, SiC and diamond, and their differences were worse than predicting none (1.04 against 0.54 J/m²). The dipole is unchecked. Where two metals' barriers were calculated to differ by 0.65 eV or more, the measured difference was typically a third of that, so a ranking of metals is the calculation's, and may not hold in real contacts. The 25 electron barriers that were calculated at 0.6 eV or less, with 1.5 eV or more for holes, were 0.5 eV too low on average. About a fifth of the library was added after this comparison: most of its magnets, ordered alloys and semimetals, every crystal of over 24 atoms, and those with Pr, Nd or a noble gas. Eleven electron barriers with those metals, seven of them Cr's, were then 0.77 eV off, or 0.43 without Cr on BN, which was 2.2 eV too low. Three more were stopped unfinished.", "properties": {"electron barrier": {"bar": "missed, with an error in a change of substrate of 0.63 eV, against a bar of 0.40 and 1.31 for predicting no change", "least_change_taken_as_resolved": "0.65 eV"}, "hole barrier": {"bar": "missed, with an error in a change of substrate of 0.80 eV, against a bar of 0.40 and 1.71 for predicting no change", "least_change_taken_as_resolved": "0.8 eV"}}, "failed": {"a barrier's change between two metals on one substrate": "an error of 0.44 eV, against a bar of 0.40 and 0.38 for predicting no change", "work of separation": "an error in a change of 1.04 J/m², against a bar of 0.45 and 0.54 for predicting no change"}}, "known_limit": "Against measurements of liquid metals on crystals with a gap, this method's works of separation did worse than predicting no change. They are those of ideal, clean faces, and can be many times the measured ones, above all on diamond, SiC and nitrides. Where our DFT code holds a lanthanide's 4f shell in the core, it uses pslibrary's PAW files with an added f projector. That projector was set by agreement with VASP, so a repeat in VASP isn't wholly independent.", "warnings": ["Spin–orbit coupling may close or invert Gd₃BiO₃'s gap, which these edges don't allow for, so they may be out by a few tenths of an eV.", "The 4f electrons of Gd are held in the core, as for a trivalent atom, by pslibrary's PAW files with an added f projector that was set by agreement with VASP.", "Nothing tests how far the two crystals would react in time, or whether this interface could be grown. Other faces, endings or oxygen contents can give very different values."], "caution": "Some of these results are doubtful; see the notes after them.", "substrate": {"formula": "Gd3BiO3", "space_group": "C2/m", "lattice_lengths_A": [13.196, 3.935, 11.794], "face": "(100)", "cells_in_the_ending": 1, "outer_planes_before_relaxing": "O, Gd₂Bi at 0.7 Å, GdO at 1.1 Å, O at 1.5 Å", "on_the_relaxed_bare_face": "each element's outermost atom lies at a depth of 0.0 Å for O, 0.4 Å for Bi and 0.7 Å for Gd", "hse06_gap_eV": 0.62, "r2scan_rvv10_gap_without_spin_orbit_coupling_eV": 0.48, "spin_orbit_coupling_included": true, "bare_ionisation_energy_eV": 2.56, "bare_electron_affinity_eV": 1.94}, "film": {"formula": "Pt3Si", "space_group": "C2/m", "lattice_lengths_A": [7.682, 7.844, 5.382], "face": "(10-1)", "cells_in_the_ending": 1, "outer_planes_before_relaxing": "Si, Pt at 0.3 Å, Pt₄ at 1.1 Å, Pt at 1.9 Å", "on_the_relaxed_bare_face": "each element's outermost atom lies at a depth of 0.0 Å for Si and 0.3 Å for Pt", "note": "The lattice lengths are the unstrained crystal's, and the bare levels the strained film's.", "bare_work_function_eV": 5.31}, "fit": "2 cells of Pt₃Si(10-1) on 2 of Gd₃BiO₃(100), with [010] along [010], in 92.8 Å² and 192 atoms; the film is strained by +5.0% and +0.3% in the plane and −1.8% along its normal", "values": {"electron_barrier_eV": 0.99, "hole_barrier_eV": -0.37, "work_of_separation_J_per_m2": 1.92, "shortest_distance_across_A": 1.67, "interface_dipole_eV": 2.38}, "standard_errors": {"electron_barrier_eV": 0.37, "hole_barrier_eV": 0.37, "interface_dipole_eV": 0.37}, "definitions": {"electron_barrier_eV": "The substrate's conduction edge less the Fermi level.", "hole_barrier_eV": "The Fermi level less the substrate's valence edge.", "work_of_separation_J_per_m2": "The energy to part the interface into two relaxed slabs, with the film still strained.", "shortest_distance_across_A": "The shortest distance between an atom of the substrate and one of the film.", "interface_dipole_eV": "How far joining raises the film's levels against the substrate's, from where a common vacuum level puts them.", "standard_errors": "Rough allowances for tied endings, a field in a slab, charge in r²SCAN's bands or a semimetal's gap on the k-mesh. They aren't statistical, and leave out the method's own error."}, "search": ["the learned potential PET-MAD, with D3's dispersion, relaxed 32 placings, and has a work of separation of 2.15 J/m² for this one", "Gd₃BiO₃ ends, before relaxing and in one cell of its face, in O, Gd₂Bi at 0.7 Å, GdO at 1.1 Å, O at 1.5 Å", "Pt₃Si ends, before relaxing and in one cell of its face, in Si, Pt at 0.3 Å, Pt₄ at 1.1 Å, Pt at 1.9 Å", "the potential has no spin, and was given Y in place of Gd"], "other_endings": [], "bonding": "shortest distance across 1.67 Å (Si–O, the film's atom first); contacts within 1.17 times their covalent radii and 0.7 Å of both atoms' shortest: Si–O 1.1 per nm² at 1.67 Å, Pt–Gd 11.9 per nm² at 2.73–3.62 Å, Pt–Bi 4.3 per nm² at 2.86–3.28 Å, Si–Bi 2.2 per nm² at 2.92–2.97 Å, Si–Gd 1.1 per nm² at 2.95 Å", "structure": {"cell_A": [[7.869, 0.0, 0.0], [0.0, 11.794, 0.0], [0.0, 0.0, 48.0]], "symbols": "O Bi Gd Gd Gd O O O O Gd Gd Gd Bi O O Bi Gd Gd Gd O O O O Gd Gd Gd Bi O O Bi Gd Gd Gd O O O O Gd Gd Gd Bi O O Bi Gd Gd Gd O O O O Gd Gd Gd Bi O O Bi Gd Gd Gd O O O O Gd Gd Gd Bi O O Bi Gd Gd Gd O O O O Gd Gd Gd Bi O O Bi Gd Gd Gd O O O O Gd Gd Gd Bi O O Bi Gd Gd Gd O O O O Gd Gd Gd Bi O Si Pt Pt Pt Pt Pt Pt Si Si Pt Pt Pt Pt Pt Pt Si Si Pt Pt Pt Pt Pt Pt Si Si Pt Pt Pt Pt Pt Pt Si Si Pt Pt Pt Pt Pt Pt Si Si Pt Pt Pt Pt Pt Pt Si Si Pt Pt Pt Pt Pt Pt Si Si Pt Pt Pt Pt Pt Pt Si Si Pt Pt Pt Pt Pt Pt Si Si Pt Pt Pt Pt Pt Pt Si", "substrate_atoms": 112, "positions_from_the_learned_potential_A": [[3.93, 2.96, 6.55], [1.96, 8.06, 6.76], [7.87, 5.14, 7.17], [7.87, 10.63, 7.23], [1.97, 2.32, 7.36], [1.96, 11.75, 7.51], [1.97, 4.48, 7.88], [3.93, 5.83, 9.27], [7.87, 10.35, 9.43], [7.87, 7.99, 9.58], [1.96, 11.49, 9.92], [1.97, 5.07, 10.06], [0.0, 2.2, 10.04], [1.97, 7.56, 10.65], [1.97, 11.38, 12.11], [3.93, 4.95, 12.77], [1.97, 2.1, 12.79], [1.97, 7.51, 12.88], [0.0, 10.92, 13.15], [3.93, 8.6, 13.24], [0.0, 1.31, 13.58], [1.97, 2.69, 14.98], [1.97, 7.19, 15.32], [1.97, 4.87, 15.41], [3.93, 8.28, 15.68], [3.93, 1.89, 15.77], [1.97, 10.84, 15.79], [0.0, 4.41, 16.45], [3.93, 8.22, 17.91], [1.97, 1.79, 18.57], [0.0, 10.74, 18.58], [0.0, 4.35, 18.67], [1.97, 7.76, 18.95], [1.97, 5.45, 19.04], [1.97, 9.94, 19.37], [3.93, 11.33, 20.78], [0.0, 4.03, 21.11], [0.0, 1.71, 21.2], [1.97, 5.12, 21.47], [1.97, 10.53, 21.57], [0.0, 7.68, 21.58], [1.97, 1.25, 22.24], [1.96, 4.99, 23.71], [3.94, 10.4, 24.27], [1.94, 7.57, 24.43], [1.96, 1.21, 24.47], [0.0, 4.55, 24.79], [3.93, 2.34, 24.85], [0.0, 6.7, 25.18], [1.92, 8.16, 26.53], [1.98, 0.87, 26.67], [2.03, 10.41, 27.17], [3.93, 1.9, 27.3], [3.94, 7.62, 27.26], [2.12, 4.52, 27.55], [7.87, 9.63, 27.71], [7.87, 2.96, 6.55], [5.9, 8.06, 6.76], [3.93, 5.14, 7.17], [3.93, 10.63, 7.23], [5.9, 2.32, 7.36], [5.9, 11.75, 7.51], [5.9, 4.48, 7.88], [7.87, 5.83, 9.27], [3.93, 10.35, 9.43], [3.93, 7.99, 9.58], [5.9, 11.49, 9.92], [5.9, 5.07, 10.06], [3.93, 2.2, 10.04], [5.9, 7.56, 10.65], [5.9, 11.38, 12.11], [7.87, 4.95, 12.77], [5.9, 2.1, 12.79], [5.9, 7.51, 12.88], [3.93, 10.92, 13.15], [7.87, 8.6, 13.24], [3.93, 1.31, 13.58], [5.9, 2.69, 14.98], [5.9, 7.19, 15.32], [5.9, 4.87, 15.41], [7.87, 8.28, 15.68], [7.87, 1.89, 15.77], [5.9, 10.84, 15.79], [3.93, 4.41, 16.45], [7.87, 8.22, 17.91], [5.9, 1.79, 18.57], [3.93, 10.74, 18.58], [3.93, 4.35, 18.67], [5.9, 7.76, 18.95], [5.9, 5.45, 19.04], [5.9, 9.94, 19.37], [7.87, 11.33, 20.78], [3.93, 4.03, 21.11], [3.93, 1.71, 21.2], [5.9, 5.12, 21.47], [5.9, 10.53, 21.57], [3.93, 7.68, 21.58], [5.9, 1.25, 22.24], [5.92, 4.99, 23.71], [0.0, 10.4, 24.31], [5.93, 7.56, 24.43], [5.91, 1.21, 24.47], [3.94, 4.6, 24.7], [0.0, 2.3, 24.93], [3.94, 6.75, 25.11], [5.95, 8.17, 26.52], [5.9, 0.86, 26.67], [5.84, 10.41, 27.16], [0.0, 1.69, 27.4], [0.0, 7.36, 27.38], [5.79, 4.51, 27.52], [3.94, 9.73, 27.69], [0.0, 0.96, 41.45], [3.94, 3.89, 41.13], [1.46, 5.16, 40.66], [6.42, 5.16, 40.66], [6.06, 2.25, 40.69], [1.82, 2.25, 40.69], [3.94, 0.52, 39.8], [0.01, 3.5, 39.72], [3.94, 4.03, 38.93], [0.0, 1.05, 38.77], [5.35, 2.28, 38.03], [2.52, 2.28, 38.03], [2.1, 5.26, 38.0], [5.78, 5.26, 38.0], [0.0, 3.53, 37.34], [3.94, 0.61, 37.0], [0.0, 1.07, 36.45], [3.94, 4.04, 36.14], [1.42, 5.32, 35.39], [6.46, 5.27, 35.39], [6.07, 2.32, 35.39], [1.8, 2.36, 35.39], [3.93, 0.65, 34.64], [0.0, 3.6, 34.4], [3.94, 4.11, 33.73], [0.0, 1.17, 33.41], [5.38, 2.42, 32.73], [2.49, 2.42, 32.72], [2.07, 5.37, 32.75], [5.82, 5.37, 32.75], [0.01, 3.65, 32.02], [3.94, 0.71, 31.93], [0.0, 1.32, 31.02], [3.94, 4.13, 31.05], [1.43, 11.41, 30.07], [6.43, 11.41, 30.07], [5.96, 2.45, 29.92], [1.9, 2.47, 29.91], [3.93, 0.5, 29.65], [7.85, 3.79, 29.54], [0.0, 6.86, 41.45], [3.94, 9.79, 41.13], [1.46, 11.06, 40.66], [6.42, 11.06, 40.66], [6.06, 8.15, 40.69], [1.82, 8.15, 40.69], [3.94, 6.42, 39.8], [0.01, 9.4, 39.72], [3.94, 9.93, 38.93], [0.0, 6.95, 38.77], [5.35, 8.18, 38.03], [2.52, 8.18, 38.03], [2.1, 11.16, 38.0], [5.78, 11.16, 38.0], [0.0, 9.42, 37.34], [3.94, 6.51, 37.0], [0.0, 6.97, 36.45], [3.94, 9.94, 36.14], [1.42, 11.22, 35.39], [6.46, 11.16, 35.39], [6.07, 8.22, 35.39], [1.8, 8.26, 35.39], [3.93, 6.54, 34.64], [0.01, 9.5, 34.4], [3.94, 10.03, 33.77], [0.01, 7.09, 33.45], [5.38, 8.36, 32.8], [2.5, 8.36, 32.8], [2.09, 11.26, 32.78], [5.79, 11.26, 32.78], [0.0, 9.61, 32.06], [3.94, 6.63, 32.01], [7.85, 7.26, 31.08], [3.94, 10.01, 31.06], [1.4, 5.6, 30.08], [6.41, 5.6, 30.06], [5.98, 8.4, 30.05], [1.86, 8.41, 30.06], [3.9, 6.51, 29.76], [7.86, 9.67, 29.4]], "relaxed_positions_A": [[3.93, 2.96, 6.55], [1.96, 8.06, 6.76], [7.87, 5.14, 7.17], [7.87, 10.63, 7.23], [1.97, 2.32, 7.36], [1.96, 11.75, 7.51], [1.97, 4.48, 7.88], [3.93, 5.83, 9.27], [7.87, 10.35, 9.43], [7.87, 7.99, 9.58], [1.96, 11.49, 9.92], [1.97, 5.07, 10.06], [0.0, 2.2, 10.04], [1.97, 7.56, 10.65], [1.97, 11.38, 12.11], [3.93, 4.95, 12.77], [1.97, 2.1, 12.79], [1.97, 7.51, 12.88], [0.0, 10.92, 13.15], [3.93, 8.6, 13.24], [0.0, 1.31, 13.58], [1.97, 2.69, 14.98], [1.97, 7.19, 15.32], [1.97, 4.87, 15.41], [3.93, 8.28, 15.68], [3.93, 1.89, 15.77], [1.97, 10.84, 15.79], [0.0, 4.41, 16.45], [3.93, 8.22, 17.91], [1.97, 1.79, 18.57], [0.0, 10.74, 18.58], [0.0, 4.35, 18.67], [1.97, 7.76, 18.95], [1.97, 5.45, 19.04], [1.97, 9.94, 19.37], [3.93, 11.33, 20.78], [0.0, 4.03, 21.11], [0.0, 1.71, 21.2], [1.97, 5.12, 21.47], [1.97, 10.53, 21.57], [0.0, 7.68, 21.58], [1.97, 1.25, 22.24], [1.95, 4.96, 23.72], [3.94, 10.42, 24.33], [1.95, 7.64, 24.4], [1.97, 1.19, 24.51], [0.01, 4.57, 24.78], [3.94, 2.34, 24.92], [0.01, 6.73, 25.18], [1.91, 8.17, 26.54], [2.0, 0.89, 26.74], [2.03, 10.41, 27.15], [3.94, 1.94, 27.37], [3.94, 7.6, 27.29], [2.09, 4.56, 27.56], [7.87, 9.61, 27.8], [7.87, 2.96, 6.55], [5.9, 8.06, 6.76], [3.93, 5.14, 7.17], [3.93, 10.63, 7.23], [5.9, 2.32, 7.36], [5.9, 11.75, 7.51], [5.9, 4.48, 7.88], [7.87, 5.83, 9.27], [3.93, 10.35, 9.43], [3.93, 7.99, 9.58], [5.9, 11.49, 9.92], [5.9, 5.07, 10.06], [3.93, 2.2, 10.04], [5.9, 7.56, 10.65], [5.9, 11.38, 12.11], [7.87, 4.95, 12.77], [5.9, 2.1, 12.79], [5.9, 7.51, 12.88], [3.93, 10.92, 13.15], [7.87, 8.6, 13.24], [3.93, 1.31, 13.58], [5.9, 2.69, 14.98], [5.9, 7.19, 15.32], [5.9, 4.87, 15.41], [7.87, 8.28, 15.68], [7.87, 1.89, 15.77], [5.9, 10.84, 15.79], [3.93, 4.41, 16.45], [7.87, 8.22, 17.91], [5.9, 1.79, 18.57], [3.93, 10.74, 18.58], [3.93, 4.35, 18.67], [5.9, 7.76, 18.95], [5.9, 5.45, 19.04], [5.9, 9.94, 19.37], [7.87, 11.33, 20.78], [3.93, 4.03, 21.11], [3.93, 1.71, 21.2], [5.9, 5.12, 21.47], [5.9, 10.53, 21.57], [3.93, 7.68, 21.58], [5.9, 1.25, 22.24], [5.93, 4.96, 23.72], [0.0, 10.43, 24.35], [5.93, 7.63, 24.4], [5.9, 1.2, 24.5], [3.94, 4.61, 24.69], [0.01, 2.3, 25.03], [3.94, 6.77, 25.13], [5.97, 8.17, 26.54], [5.88, 0.89, 26.74], [5.84, 10.41, 27.14], [0.0, 1.69, 27.43], [0.01, 7.32, 27.4], [5.82, 4.55, 27.53], [3.94, 9.73, 27.74], [-0.01, 0.97, 41.52], [3.93, 3.89, 41.2], [1.45, 5.16, 40.73], [6.41, 5.16, 40.73], [6.05, 2.25, 40.76], [1.81, 2.25, 40.76], [3.93, 0.52, 39.87], [-0.01, 3.51, 39.79], [3.93, 4.04, 39.0], [-0.01, 1.05, 38.84], [5.34, 2.29, 38.1], [2.51, 2.29, 38.1], [2.09, 5.26, 38.07], [5.77, 5.26, 38.07], [-0.01, 3.53, 37.41], [3.93, 0.61, 37.07], [-0.01, 1.07, 36.51], [3.93, 4.04, 36.21], [1.41, 5.32, 35.46], [6.45, 5.27, 35.46], [6.06, 2.32, 35.46], [1.79, 2.37, 35.46], [3.92, 0.65, 34.71], [-0.01, 3.59, 34.45], [3.93, 4.1, 33.83], [-0.0, 1.18, 33.47], [5.37, 2.42, 32.83], [2.49, 2.42, 32.82], [2.06, 5.37, 32.84], [5.8, 5.36, 32.84], [-0.0, 3.69, 32.09], [3.93, 0.71, 32.02], [-0.0, 1.3, 31.09], [3.93, 4.11, 31.15], [1.44, 11.4, 30.13], [6.4, 11.4, 30.12], [5.98, 2.48, 30.08], [1.87, 2.5, 30.06], [3.92, 0.58, 29.74], [7.84, 3.8, 29.5], [-0.01, 6.86, 41.52], [3.93, 9.79, 41.2], [1.45, 11.06, 40.73], [6.41, 11.06, 40.73], [6.05, 8.15, 40.76], [1.81, 8.15, 40.76], [3.93, 6.42, 39.87], [-0.01, 9.4, 39.79], [3.93, 9.93, 39.0], [-0.01, 6.95, 38.84], [5.34, 8.18, 38.1], [2.51, 8.18, 38.1], [2.09, 11.16, 38.07], [5.77, 11.16, 38.07], [-0.01, 9.43, 37.41], [3.93, 6.51, 37.07], [-0.01, 6.97, 36.51], [3.93, 9.94, 36.21], [1.41, 11.22, 35.46], [6.45, 11.17, 35.46], [6.06, 8.22, 35.46], [1.79, 8.26, 35.46], [3.92, 6.55, 34.71], [-0.01, 9.49, 34.47], [3.93, 10.04, 33.85], [-0.0, 7.08, 33.49], [5.37, 8.36, 32.87], [2.49, 8.36, 32.87], [2.08, 11.27, 32.86], [5.78, 11.27, 32.86], [-0.01, 9.64, 32.14], [3.94, 6.64, 32.1], [7.84, 7.24, 31.12], [3.93, 10.02, 31.12], [1.41, 5.55, 30.17], [6.38, 5.54, 30.16], [5.97, 8.39, 30.13], [1.86, 8.4, 30.15], [3.89, 6.5, 29.84], [7.85, 9.67, 29.47]], "largest_force_eV_per_A": 0.034}, "notes_on_the_results": {"warnings": ["Alone, the slab of Gd₃BiO₃ has states deep in its gap, as a face that isn't fully reconstructed does. Its bare levels, the dipole and the work may therefore be far from a real surface's, and so may the line-up where the crystals hardly bond.", "The Fermi level has reached r²SCAN's own valence band, whose carriers hold it back, so the barriers are less sure. The edges are read just behind the relaxed atoms.", "A negative barrier's size isn't reliable, since the edges were corrected after the charge had settled, and the k-mesh misses the band's extremum. It means that there is little or no barrier, and that the other is about the gap."]}, "run_times": ["structure search with the learned potential PET-MAD and D3 (192 atoms): 436 s on 16 vCPUs (AMD EPYC).", "r²SCAN+rVV10 potentials and edges of a bulk crystal in our DFT code (14 atoms): 13 s on 16 vCPUs (Intel Xeon).", "HSE06 band edges of a bulk crystal in our DFT code (14 atoms): 165 s on 16 vCPUs (Intel Xeon).", "r²SCAN+rVV10 relaxation of a slab in our DFT code, 2 runs (112 to 192 atoms): 854 to 4,727 s each on 16 vCPUs (AMD EPYC).", "r²SCAN+rVV10 single point of a slab in our DFT code (192 atoms): 1,660 s on 60 vCPUs (Intel Xeon).", "r²SCAN+rVV10 single point of a slab in our DFT code (112 atoms): 763 s on 16 vCPUs (AMD EPYC).", "r²SCAN+rVV10 relaxation of a slab in our DFT code (80 atoms): 88 s on 16 vCPUs (AMD EPYC).", "r²SCAN+rVV10 single point of a slab in our DFT code (80 atoms): 109 s on 16 vCPUs (AMD EPYC)."]}